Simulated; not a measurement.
{"title": "Ordered monolayers of R–SH (R = 12,12,12-trifluorododecyl) on bare Cu(111)", "method": "Plane-wave PAW DFT in VASP 6.6.1, at 0 K with no vibrations. rev-vdW-DF2 relaxed the structures, and r²SCAN+rVV10, optB88-vdW and BEEF-vdW are single points on those. The three vdW-DFs use VASP's recommended PAW datasets at 500 eV, and r²SCAN+rVV10 harder ones at 600 eV. The single points have real-space projectors, a dipole correction and on a metal a finer mesh of k-points than the relaxations. Smearing is Gaussian, of 0.15 eV on a metal and otherwise 0.03, and energies are extrapolated to none. At each density, rigid molecules with extended chains were packed from random starts, the learned potential PET-MAD-S with D3 relaxed and varied the best of those, and DFT relaxed the lowest few. The free molecule is the lowest of up to four conformers, with its chain extended.", "known_errors": "This kind of calculation missed our marks against measured monolayers, each of which was compared at its measured density, or else at the one with the lowest energy per molecule. For 33 layers the change of work function was off by 0.5 to 0.6 eV (69 to 87%, by the functional), mostly too negative, which is about as poor as guessing one value. Only 8 of those were measured from a clean face, and there rev-vdW-DF2 was off by 0.4 eV (56%). The tilts of 22 were off by 23° (109%), mostly too large. The thicknesses of 13 were off by 18%, and the densities of 18 by 19%, both mostly too small. The energies are unchecked. A second, harder search of 55 random layers found a packing over 0.1 eV lower for 3 of them, by up to 0.3 eV (16%). It moved their changes of work function, which depend strongly on the packing, by about 0.14 eV (12%) on average, and by up to 1.6 eV. Finer k-points moved 16 layers' energies by at most 0.02 eV (0.3% on average). The layer is a perfect crystal with at most three molecules in its cell, on a flat face. So small a cell can space the heads unevenly, which overstates a layer's crowding. A real layer has disordered chains, domains and pinholes, and may rebuild the face, as thiolates do on Cu, Ag and Au by binding adatoms. The search started from the stated form of the head, with acidic protons free to move, so another form may be lower. No barrier to forming the layer, or to its falling apart, was calculated. The energies leave out the entropy that a gas loses on binding, and any solvent, so they don't by themselves say which density forms. ", "face": {"name": "bare Cu(111)", "made": "The slab was cut from the bulk crystal, with 4 atomic layers. The lowest 2 are held at the bulk's places. It keeps the lattice constants of r²SCAN+rVV10, and was relaxed again in each layer's own cell."}, "molecule": {"formula": "C₁₂H₂₃F₃S", "smiles": "SCCCCCCCCCCCC(F)(F)F", "R": "12,12,12-trifluorododecyl"}, "equation": "R–SH → RS* + ½ H₂", "notation": "* marks what is on the face, and a negative energy is downhill from the clean face and the gas. A tilt is from the face's normal, and the thickness runs from the clean face's highest atom to each molecule's highest, both other than H, and is averaged over the cell's molecules. The change of work function is that of the vacuum level over the face, against that under the slab.", "layers": [{"molecules_per_nm²": 4.55, "area_per_molecule_Å²": 22.0, "molecules_in_the_cell": 1, "k_points": "9×9", "energy_of_the_equation_per_molecule_eV": {"rev-vdW-DF2": -2.1, "r²SCAN+rVV10": -2.36, "optB88-vdW": -2.54, "BEEF-vdW": -1.51}, "energy_per_area_in_rev-vdW-DF2_eV_per_nm²": -9.6, "change_of_work_function_eV": {"rev-vdW-DF2": 0.09, "r²SCAN+rVV10": 0.06, "optB88-vdW": 0.12, "BEEF-vdW": 0.27}, "work_function_of_the_clean_slab_eV": {"rev-vdW-DF2": 5.08, "r²SCAN+rVV10": 4.96, "optB88-vdW": 5.09, "BEEF-vdW": 4.98}, "tilt_of_each_tail_degrees": [38], "thickness_Å": 15.2, "gauche_bonds_within_the_cell's_tails": 0, "each_molecule's_bonds_to_the_face_Å": ["S–Cu 2.27, S–Cu 2.28, S–Cu 2.69"], "packings_relaxed_with_the_potential": 59, "DFT's_other_packings_above_it_eV_per_molecule": [0.07, 0.07]}, {"molecules_per_nm²": 3.64, "area_per_molecule_Å²": 27.4, "molecules_in_the_cell": 1, "k_points": "7×10", "energy_of_the_equation_per_molecule_eV": {"rev-vdW-DF2": -2.1, "r²SCAN+rVV10": -2.43, "optB88-vdW": -2.51, "BEEF-vdW": -1.4}, "energy_per_area_in_rev-vdW-DF2_eV_per_nm²": -7.7, "change_of_work_function_eV": {"rev-vdW-DF2": 0.28, "r²SCAN+rVV10": 0.27, "optB88-vdW": 0.32, "BEEF-vdW": 0.44}, "work_function_of_the_clean_slab_eV": {"rev-vdW-DF2": 5.07, "r²SCAN+rVV10": 4.95, "optB88-vdW": 5.08, "BEEF-vdW": 4.99}, "tilt_of_each_tail_degrees": [52], "thickness_Å": 12.3, "gauche_bonds_within_the_cell's_tails": 0, "each_molecule's_bonds_to_the_face_Å": ["S–Cu 2.28, S–Cu 2.29"], "packings_relaxed_with_the_potential": 60, "DFT's_other_packings_above_it_eV_per_molecule": [0.0, 0.1]}, {"molecules_per_nm²": 3.04, "area_per_molecule_Å²": 32.9, "molecules_in_the_cell": 1, "k_points": "6×8", "energy_of_the_equation_per_molecule_eV": {"rev-vdW-DF2": -2.13, "r²SCAN+rVV10": -2.44, "optB88-vdW": -2.54, "BEEF-vdW": -1.48}, "energy_per_area_in_rev-vdW-DF2_eV_per_nm²": -6.5, "change_of_work_function_eV": {"rev-vdW-DF2": -0.27, "r²SCAN+rVV10": -0.29, "optB88-vdW": -0.2, "BEEF-vdW": -0.13}, "work_function_of_the_clean_slab_eV": {"rev-vdW-DF2": 5.06, "r²SCAN+rVV10": 4.94, "optB88-vdW": 5.06, "BEEF-vdW": 4.98}, "tilt_of_each_tail_degrees": [59], "thickness_Å": 10.8, "gauche_bonds_within_the_cell's_tails": 0, "each_molecule's_bonds_to_the_face_Å": ["S–Cu 2.27, S–Cu 2.29, S–Cu 2.88"], "packings_relaxed_with_the_potential": 78, "DFT's_other_packings_above_it_eV_per_molecule": [0.04, 0.05]}], "between_the_densities": {"molecules_per_nm²_with_the_lowest_energy_per_molecule": {"rev-vdW-DF2": 3.04, "r²SCAN+rVV10": 3.04, "optB88-vdW": 3.04, "BEEF-vdW": 4.55}, "one_density_is_within_0.05_eV_of_the_lowest_in_every_method": true, "energy_of_each_added_molecule_eV": {"from 3.04 to 3.64 per nm²": {"rev-vdW-DF2": -1.9, "r²SCAN+rVV10": -2.4, "optB88-vdW": -2.4, "BEEF-vdW": -1.0}, "from 3.64 to 4.55 per nm²": {"rev-vdW-DF2": -2.1, "r²SCAN+rVV10": -2.1, "optB88-vdW": -2.6, "BEEF-vdW": -1.9}}, "note": "An added molecule's energy is a small difference between two layers, which magnifies their errors several times."}, "structure_of_one_layer": {"molecules_per_nm²": 4.55, "cell_Å": [[5.035, 0.0, 0.0], [2.518, 4.36, 0.0], [0.0, 0.0, 42.0]], "atoms_Å": ["Cu 3.78 3.63 1.00 held", "Cu 5.04 2.91 3.06 held", "Cu 6.31 2.17 5.12", "Cu 2.53 1.41 7.28", "Cu 2.52 1.45 1.00 held", "Cu 3.78 0.73 3.06 held", "Cu 5.05 -0.01 5.13", "Cu 3.82 3.63 7.28", "Cu 6.29 3.63 1.00 held", "Cu 2.52 2.91 3.06 held", "Cu 3.77 2.18 5.12", "Cu 5.05 1.44 7.13", "Cu 5.04 1.45 1.00 held", "Cu 1.26 0.73 3.06 held", "Cu 2.51 -0.00 5.18", "Cu 6.31 3.62 7.17", "S 2.88 2.70 9.13", "C 4.06 1.97 10.36", "C 4.86 3.05 11.07", "C 5.61 2.48 12.28", "C 6.49 3.51 12.98", "C 7.13 2.96 14.26", "C 8.07 3.95 14.95", "C 8.65 3.43 16.26", "C 9.60 4.41 16.95", "C 10.12 3.90 18.29", "C 11.03 4.90 19.00", "C 11.41 4.44 20.40", "C 12.24 5.43 21.16", "F 12.58 5.01 22.40", "F 13.42 5.71 20.50", "F 11.59 6.64 21.31", "H 4.72 1.25 9.84", "H 3.43 1.42 11.07", "H 4.18 3.86 11.40", "H 5.57 3.50 10.35", "H 4.87 2.07 13.00", "H 6.23 1.63 11.95", "H 7.28 3.85 12.29", "H 5.89 4.40 13.23", "H 7.69 2.04 14.03", "H 6.34 2.66 14.97", "H 8.89 4.22 14.26", "H 7.52 4.90 15.15", "H 7.82 3.18 16.95", "H 9.18 2.47 16.07", "H 10.45 4.63 16.27", "H 9.07 5.37 17.10", "H 10.66 2.94 18.14", "H 9.26 3.67 18.95", "H 11.94 5.07 18.39", "H 10.52 5.87 19.06", "H 10.51 4.25 21.01", "H 11.99 3.50 20.38"]}, "run_times": ["rev-vdW-DF2 relaxation of a molecule in VASP, with the learned potential PET-MAD-S choosing the steps, 2 runs (39 atoms): 361 to 436 s each on 32 vCPUs (AMD EPYC).", "single points of a molecule in VASP, in rev-vdW-DF2, optB88-vdW, BEEF-vdW (39 atoms): 687 s on 32 vCPUs (AMD EPYC).", "single points of a molecule in VASP, in r²SCAN+rVV10 (39 atoms): 349 s on 32 vCPUs (AMD EPYC).", "rev-vdW-DF2 relaxation of a molecule in VASP, with the learned potential PET-MAD-S choosing the steps (2 atoms): 160 s on 8 vCPUs (AMD EPYC).", "single points of a molecule in VASP, in rev-vdW-DF2, optB88-vdW, BEEF-vdW (2 atoms): 206 s on 8 vCPUs (AMD EPYC).", "single points of a molecule in VASP, in r²SCAN+rVV10 (2 atoms): 183 s on 8 vCPUs (AMD EPYC).", "search over packings with the learned potential PET-MAD-S and D3, 3 runs (54 to 62 atoms): 250 to 360 s each on 16 vCPUs (AMD EPYC).", "rev-vdW-DF2 relaxation in VASP, with the learned potential PET-MAD-S choosing the steps, 9 runs (54 to 62 atoms): 908 to 2,058 s each on 32 vCPUs (AMD EPYC).", "rev-vdW-DF2 relaxation in VASP, with the learned potential PET-MAD-S choosing the steps, 8 runs (16 to 24 atoms): 631 to 1,197 s each on 16 vCPUs (AMD EPYC, Intel Xeon).", "single points in VASP, in rev-vdW-DF2, optB88-vdW, BEEF-vdW, 5 runs (54 to 62 atoms): 1,421 to 1,998 s each on 32 vCPUs (AMD EPYC).", "single points in VASP, in rev-vdW-DF2, optB88-vdW, BEEF-vdW, 5 runs (16 to 24 atoms): 1,524 to 2,620 s each on 16 vCPUs (AMD EPYC, Intel Xeon).", "single points in VASP, in r²SCAN+rVV10, 6 runs (16 to 62 atoms): 1,221 to 2,474 s each on 32 vCPUs (AMD EPYC).", "single points in VASP, in rev-vdW-DF2, with spin, 3 runs (54 to 62 atoms): 564 to 645 s each on 32 vCPUs (AMD EPYC, Intel Xeon)."]}